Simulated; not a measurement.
{"material": "C2/m As₂Te₃(001) on Pnma CaH₂(001)", "family": "junctions of semiconductors and insulators", "design": {"substrate": "CaH2", "film": "As2Te3", "fit": 1}, "method": "One abrupt interface between two stoichiometric slabs in vacuum, at 0 K, with the film strained to the substrate. Indices are on the axes of each space group's standard setting. Each crystal was relaxed beforehand in r²SCAN+rVV10 in VASP. The learned potential PET-MAD ranked its faces and endings, and with D3 chose the arrangement, and but for magnetic metals and some other magnets set the film's thinning and inner displacements and each slab's far face, which DFT holds as they are. r²SCAN+rVV10 in our DFT code (PAW, 480 eV, dipole correction) relaxed up to 6 Å on each side of the interface, and the same atoms of each slab alone, for up to three pairs of endings. The values are those of the pair with the highest work of separation less the cost of its two cuts, which is the potential's less what the bare slabs gain in DFT. Band edges are those of the unstrained bulk crystals in HSE06, plus any spin–orbit shift from r²SCAN in VASP, lined up by the atoms' potentials in each slab's middle, and followed to the interface along any field there.", "check_against_measurements": {"summary": "The valence offsets were compared with published measurements on 103 pairs, whatever face was measured, and the conduction offsets on 40, many of them derived from measured gaps. They were 0.91 and 0.93 eV off (root mean square). Half of the valence offsets were within 0.38 eV, but 19 missed by over 1 eV, and the worst by 3.9 eV. Sorted afterwards, those with a face that is said to be made neutral by a partly filled plane, or with a warning of a field, did no better than predicting no change, and those with a gap of over 6 eV were about 1.2 eV off. The work and the dipole are unchecked. About a fifth of the library was added after this comparison: most of its magnets, ordered alloys and semimetals, every crystal of over 24 atoms, and those with Pr, Nd or a noble gas.", "properties": {"valence offset": {"bar": "missed, with a mean error in a change of 0.92 eV, against a bar of 0.35 and 1.76 for predicting no change", "least_change_taken_as_resolved": "0.95 eV"}, "conduction offset": {"bar": "missed, with a mean error in a change of 0.70 eV, against a bar of 0.35 and 1.42 for predicting no change", "least_change_taken_as_resolved": "0.95 eV"}}}, "known_limit": "Our DFT code often warns that a k-mesh, which is shifted off Γ, lacks the crystal's symmetry. For 107 bulk crystals with that warning, the HSE06 gaps were within 0.1 eV of VASP's. Its effect on the slabs is untested.", "warnings": ["Spin–orbit coupling may close or invert As₂Te₃'s gap, which these edges don't allow for, so they may be out by a few tenths of an eV.", "Nothing tests how far the two crystals would react in time, or whether this interface could be grown. Other faces, endings or oxygen contents can give very different values."], "substrate": {"formula": "CaH2", "space_group": "Pnma", "lattice_lengths_A": [5.885, 3.543, 6.763], "face": "(001)", "cells_in_the_ending": 1, "outer_planes_before_relaxing": "H, CaH at 0.6 Å, CaH at 1.8 Å, H at 2.4 Å", "on_the_relaxed_bare_face": "each element's outermost atom lies at a depth of 0.0 Å for H and 0.5 Å for Ca", "hse06_gap_eV": 4.13, "r2scan_rvv10_gap_without_spin_orbit_coupling_eV": 3.54, "spin_orbit_coupling_included": false, "bare_ionisation_energy_eV": 5.18, "bare_electron_affinity_eV": 1.05}, "film": {"formula": "As2Te3", "space_group": "C2/m", "lattice_lengths_A": [14.653, 4.022, 10.022], "face": "(001)", "cells_in_the_ending": 1, "outer_planes_before_relaxing": "As, Te at 1.0 Å, Te at 1.5 Å, As at 3.0 Å", "on_the_relaxed_bare_face": "each element's outermost atom lies at a depth of 0.0 Å for As and 0.8 Å for Te", "note": "The lattice lengths are the unstrained crystal's, and the bare levels the strained film's.", "hse06_gap_eV": 0.67, "r2scan_rvv10_gap_without_spin_orbit_coupling_eV": 0.57, "spin_orbit_coupling_included": true, "bare_ionisation_energy_eV": 4.84, "bare_electron_affinity_eV": 4.17}, "fit": "3 cells of As₂Te₃(001) on 4 of CaH₂(001), with [1-30] along [1-20], in 83.4 Å² and 234 atoms; the film is strained by −2.5% and −3.3% in the plane and +2.5% along its normal", "values": {"valence_offset_eV": 1.13, "conduction_offset_eV": -2.33, "work_of_separation_J_per_m2": 0.48, "shortest_distance_across_A": 1.65, "interface_dipole_eV": 0.79, "alignment": "straddling (type I), with the lower conduction edge in As₂Te₃ and the higher valence edge in As₂Te₃"}, "standard_errors": {}, "definitions": {"valence_offset_eV": "The film's valence edge less the substrate's.", "conduction_offset_eV": "The film's conduction edge less the substrate's.", "work_of_separation_J_per_m2": "The energy to part the interface into two relaxed slabs, with the film still strained.", "shortest_distance_across_A": "The shortest distance between an atom of the substrate and one of the film.", "interface_dipole_eV": "How far joining raises the film's levels against the substrate's, from where a common vacuum level puts them."}, "search": ["the learned potential PET-MAD, with D3's dispersion, relaxed 32 placings, and has a work of separation of 0.58 J/m² for this one", "CaH₂ ends, before relaxing and in one cell of its face, in H, CaH at 0.6 Å, CaH at 1.8 Å, H at 2.4 Å", "As₂Te₃ ends, before relaxing and in one cell of its face, in As, Te at 1.0 Å, Te at 1.5 Å, As at 3.0 Å"], "other_endings": [], "bonding": "shortest distance across 1.65 Å (As–H, the film's atom first); contacts within 1.17 times their covalent radii and 0.7 Å of both atoms' shortest: As–H 1.2 per nm² at 1.65 Å, As–Ca 4.8 per nm² at 3.03–3.43 Å, Te–Ca 3.6 per nm² at 3.22–3.47 Å", "structure": {"cell_A": [[7.086, 5.885, 0.0], [-7.086, 5.885, 0.0], [0.0, 0.0, 64.0]], "symbols": "H Ca H H Ca H H Ca H H Ca H H Ca H H Ca H H Ca H H Ca H H Ca H H Ca H H Ca H H Ca H H Ca H H Ca H H Ca H H Ca H H Ca H H Ca H H Ca H H Ca H H Ca H H Ca H H Ca H H Ca H H Ca H H Ca H H Ca H H Ca H H Ca H H Ca H H Ca H H Ca H H Ca H H Ca H H Ca H H Ca H H Ca H H Ca H H Ca H H Ca H H Ca H H Ca H H Ca H H Ca H H Ca H H Ca H H Ca H H Ca H As Te Te As Te Te As Te Te As As Te Te As Te Te As Te Te As As Te Te As Te Te As Te Te As As Te Te As Te Te As Te Te As As Te Te As Te Te As Te Te As As Te Te As Te Te As Te Te As As Te Te As Te Te As Te Te As As Te Te As Te Te As Te Te As As Te Te As Te Te As Te Te As", "substrate_atoms": 144, "positions_from_the_learned_potential_A": [[-0.89, 9.04, 7.01], [4.43, 4.4, 7.49], [-2.66, 6.64, 7.46], [-0.89, 10.98, 8.62], [-0.89, 7.33, 8.73], [-2.66, 8.96, 9.33], [-2.66, 6.02, 10.24], [-0.89, 10.24, 10.7], [-0.89, 7.97, 10.94], [4.43, 3.79, 11.89], [-2.66, 7.42, 12.17], [6.2, 5.73, 12.6], [-0.89, 8.67, 13.6], [4.43, 4.47, 14.03], [-2.66, 6.73, 14.3], [-0.89, 10.92, 15.28], [-0.89, 7.29, 15.55], [-2.66, 8.99, 15.98], [-2.66, 6.04, 16.98], [-0.89, 10.24, 17.41], [-0.89, 7.98, 17.68], [4.43, 3.79, 18.66], [-2.66, 7.42, 18.93], [6.2, 5.73, 19.36], [-0.89, 8.67, 20.36], [4.43, 4.47, 20.79], [-2.66, 6.72, 21.02], [-0.88, 10.93, 21.99], [-0.88, 7.27, 22.25], [-2.63, 8.97, 22.69], [-2.68, 6.05, 23.55], [-0.89, 10.2, 24.1], [-0.87, 8.01, 24.32], [4.47, 3.74, 25.4], [-2.63, 7.35, 25.46], [6.34, 6.07, 26.18], [2.65, 3.16, 7.01], [0.89, 4.4, 7.49], [0.88, 0.76, 7.46], [2.66, 5.1, 8.62], [-4.43, 7.33, 8.73], [0.88, 3.07, 9.33], [-6.2, 6.02, 10.24], [2.66, 4.36, 10.7], [-4.43, 7.97, 10.94], [0.89, 3.79, 11.89], [0.89, 1.53, 12.17], [2.66, 5.73, 12.6], [2.66, 2.78, 13.6], [0.89, 4.47, 14.03], [0.89, 0.85, 14.3], [2.66, 5.04, 15.28], [-4.43, 7.29, 15.55], [0.89, 3.1, 15.98], [-6.2, 6.04, 16.98], [2.66, 4.35, 17.41], [-4.43, 7.98, 17.68], [0.89, 3.79, 18.66], [0.89, 1.53, 18.93], [2.66, 5.73, 19.36], [2.66, 2.78, 20.36], [0.89, 4.47, 20.79], [0.89, 0.84, 21.05], [2.68, 5.04, 22.01], [-4.43, 7.3, 22.27], [0.86, 3.06, 22.68], [-6.26, 6.06, 23.7], [2.69, 4.41, 24.18], [-4.41, 8.08, 24.35], [0.9, 3.79, 25.35], [1.0, 1.59, 25.62], [2.69, 6.03, 25.76], [2.65, 9.04, 7.01], [0.89, 10.29, 7.49], [0.88, 6.64, 7.46], [-4.43, 5.1, 8.62], [2.66, 7.33, 8.73], [0.88, 8.96, 9.33], [0.89, 6.02, 10.24], [-4.43, 4.36, 10.7], [2.66, 7.97, 10.94], [0.89, 9.67, 11.89], [0.89, 7.42, 12.17], [-4.43, 5.73, 12.6], [2.66, 8.67, 13.6], [0.89, 10.36, 14.03], [0.89, 6.73, 14.3], [-4.43, 5.04, 15.28], [2.66, 7.29, 15.55], [0.89, 8.99, 15.98], [0.89, 6.04, 16.98], [-4.43, 4.35, 17.41], [2.66, 7.98, 17.68], [0.89, 9.67, 18.66], [0.89, 7.42, 18.93], [-4.43, 5.73, 19.36], [2.66, 8.67, 20.36], [0.89, 10.36, 20.79], [0.9, 6.73, 21.02], [-4.45, 5.02, 22.03], [2.65, 7.31, 22.27], [0.85, 8.98, 22.69], [0.91, 6.05, 23.54], [-4.49, 4.42, 24.23], [2.62, 8.07, 24.37], [0.8, 9.61, 25.46], [0.87, 7.29, 25.5], [-4.4, 6.08, 25.78], [-0.89, 3.16, 7.01], [-2.66, 4.4, 7.49], [4.43, 6.64, 7.46], [-0.89, 5.1, 8.62], [-0.89, 1.44, 8.73], [-2.66, 3.07, 9.33], [4.43, 6.02, 10.24], [-0.89, 4.36, 10.7], [-0.89, 2.08, 10.94], [-2.66, 3.79, 11.89], [4.43, 7.42, 12.17], [-0.89, 5.73, 12.6], [-0.89, 2.78, 13.6], [-2.66, 4.47, 14.03], [4.43, 6.73, 14.3], [-0.89, 5.04, 15.28], [-0.89, 1.41, 15.55], [-2.66, 3.1, 15.98], [4.43, 6.04, 16.98], [-0.89, 4.35, 17.41], [-0.89, 2.1, 17.68], [-2.66, 3.79, 18.66], [4.43, 7.42, 18.93], [-0.89, 5.73, 19.36], [-0.89, 2.78, 20.36], [-2.66, 4.47, 20.79], [4.43, 6.73, 21.05], [-0.89, 5.02, 21.99], [-0.88, 1.41, 22.3], [-2.62, 3.06, 22.71], [4.51, 6.06, 23.68], [-0.91, 4.33, 24.17], [-0.86, 2.08, 24.49], [-2.74, 3.77, 25.4], [4.36, 7.44, 25.55], [-0.89, 5.93, 25.71], [-1.8, 7.08, 56.99], [2.82, 9.05, 56.16], [-0.75, 9.04, 55.5], [3.6, 7.08, 54.14], [1.12, 7.08, 53.0], [-2.49, 3.16, 52.34], [2.1, 9.04, 51.21], [-0.53, 9.09, 49.73], [2.98, 7.09, 49.23], [0.55, 7.12, 48.19], [-2.73, 3.13, 46.89], [1.93, 9.03, 45.86], [-1.63, 9.0, 45.36], [2.81, 7.1, 43.88], [0.32, 7.1, 42.74], [-3.27, 3.14, 42.11], [1.32, 9.04, 40.97], [-1.32, 9.09, 39.49], [2.19, 7.09, 38.99], [-0.23, 7.12, 37.95], [-3.51, 3.13, 36.65], [1.15, 9.03, 35.62], [4.67, 7.03, 35.12], [2.03, 7.1, 33.64], [-0.46, 7.09, 32.45], [3.02, 9.03, 31.86], [0.48, 9.13, 30.73], [-2.24, 9.16, 29.69], [1.24, 7.15, 28.69], [-1.29, 7.3, 28.15], [-1.8, 3.16, 56.99], [2.82, 5.12, 56.16], [-0.75, 5.12, 55.5], [3.6, 3.16, 54.14], [1.12, 3.16, 53.0], [4.59, 5.12, 52.34], [2.1, 5.12, 51.21], [-0.53, 5.17, 49.73], [2.98, 3.17, 49.23], [0.55, 3.2, 48.19], [4.35, 5.09, 46.89], [1.93, 5.11, 45.86], [-1.63, 5.07, 45.36], [2.81, 3.17, 43.88], [0.32, 3.18, 42.74], [3.81, 5.1, 42.11], [1.32, 5.12, 40.97], [-1.32, 5.17, 39.49], [2.19, 3.17, 38.99], [-0.23, 3.2, 37.95], [3.57, 5.09, 36.65], [1.15, 5.11, 35.62], [-2.41, 9.0, 35.12], [2.03, 3.17, 33.64], [-0.44, 3.17, 32.46], [3.0, 5.16, 31.86], [0.51, 5.13, 30.76], [-2.23, 5.06, 29.35], [1.51, 3.14, 28.63], [-0.94, 3.36, 27.71], [5.29, 5.12, 56.99], [-4.26, 7.09, 56.16], [-0.75, 1.2, 55.5], [-3.49, 5.12, 54.14], [-5.96, 5.12, 53.0], [-2.49, 7.08, 52.34], [-4.98, 7.08, 51.21], [-0.53, 1.24, 49.73], [-4.11, 5.13, 49.23], [0.55, 11.04, 48.19], [-2.73, 7.05, 46.89], [-5.16, 7.07, 45.86], [5.46, 7.03, 45.36], [-4.27, 5.14, 43.88], [0.32, 11.02, 42.74], [-3.27, 7.06, 42.11], [1.32, 1.19, 40.97], [-1.32, 1.24, 39.49], [-4.89, 5.13, 38.99], [-0.23, 11.04, 37.95], [-3.51, 7.05, 36.65], [1.15, 1.19, 35.62], [-2.41, 5.07, 35.12], [-5.06, 5.14, 33.64], [-0.45, 11.05, 32.49], [-4.11, 6.99, 31.8], [0.61, 1.19, 30.58], [4.88, 7.15, 28.83], [-5.75, 5.15, 28.57], [6.01, 5.09, 27.56]], "relaxed_positions_A": [[-0.89, 9.04, 7.01], [4.43, 4.4, 7.49], [-2.66, 6.64, 7.46], [-0.89, 10.98, 8.62], [-0.89, 7.33, 8.73], [-2.66, 8.96, 9.33], [-2.66, 6.02, 10.24], [-0.89, 10.24, 10.7], [-0.89, 7.97, 10.94], [4.43, 3.79, 11.89], [-2.66, 7.42, 12.17], [6.2, 5.73, 12.6], [-0.89, 8.67, 13.6], [4.43, 4.47, 14.03], [-2.66, 6.73, 14.3], [-0.89, 10.92, 15.28], [-0.89, 7.29, 15.55], [-2.66, 8.99, 15.98], [-2.66, 6.04, 16.98], [-0.89, 10.24, 17.41], [-0.89, 7.98, 17.68], [4.43, 3.79, 18.66], [-2.66, 7.42, 18.93], [6.2, 5.73, 19.36], [-0.89, 8.67, 20.36], [4.43, 4.47, 20.79], [-2.66, 6.72, 21.03], [-0.88, 10.94, 22.0], [-0.88, 7.25, 22.25], [-2.6, 8.98, 22.72], [-2.68, 6.05, 23.59], [-0.89, 10.16, 24.08], [-0.87, 7.98, 24.35], [4.5, 3.75, 25.45], [-2.62, 7.33, 25.49], [6.43, 6.16, 26.36], [2.65, 3.16, 7.01], [0.89, 4.4, 7.49], [0.88, 0.76, 7.46], [2.66, 5.1, 8.62], [-4.43, 7.33, 8.73], [0.88, 3.07, 9.33], [-6.2, 6.02, 10.24], [2.66, 4.36, 10.7], [-4.43, 7.97, 10.94], [0.89, 3.79, 11.89], [0.89, 1.53, 12.17], [2.66, 5.73, 12.6], [2.66, 2.78, 13.6], [0.89, 4.47, 14.03], [0.89, 0.85, 14.3], [2.66, 5.04, 15.28], [-4.43, 7.29, 15.55], [0.89, 3.1, 15.98], [-6.2, 6.04, 16.98], [2.66, 4.35, 17.41], [-4.43, 7.98, 17.68], [0.89, 3.79, 18.66], [0.89, 1.53, 18.93], [2.66, 5.73, 19.36], [2.66, 2.78, 20.36], [0.89, 4.47, 20.79], [0.89, 0.84, 21.06], [2.68, 5.03, 22.04], [-4.42, 7.3, 22.27], [0.86, 3.05, 22.75], [-6.28, 6.06, 23.75], [2.7, 4.43, 24.22], [-4.38, 8.1, 24.37], [0.91, 3.83, 25.4], [1.02, 1.64, 25.59], [2.7, 6.04, 25.79], [2.65, 9.04, 7.01], [0.89, 10.29, 7.49], [0.88, 6.64, 7.46], [-4.43, 5.1, 8.62], [2.66, 7.33, 8.73], [0.88, 8.96, 9.33], [0.89, 6.02, 10.24], [-4.43, 4.36, 10.7], [2.66, 7.97, 10.94], [0.89, 9.67, 11.89], [0.89, 7.42, 12.17], [-4.43, 5.73, 12.6], [2.66, 8.67, 13.6], [0.89, 10.36, 14.03], [0.89, 6.73, 14.3], [-4.43, 5.04, 15.28], [2.66, 7.29, 15.55], [0.89, 8.99, 15.98], [0.89, 6.04, 16.98], [-4.43, 4.35, 17.41], [2.66, 7.98, 17.68], [0.89, 9.67, 18.66], [0.89, 7.42, 18.93], [-4.43, 5.73, 19.36], [2.66, 8.67, 20.36], [0.89, 10.36, 20.79], [0.9, 6.73, 21.04], [-4.45, 5.02, 22.06], [2.65, 7.32, 22.29], [0.84, 9.0, 22.72], [0.91, 6.06, 23.6], [-4.5, 4.43, 24.26], [2.6, 8.09, 24.41], [0.75, 9.64, 25.55], [0.85, 7.28, 25.56], [-4.42, 6.09, 25.82], [-0.89, 3.16, 7.01], [-2.66, 4.4, 7.49], [4.43, 6.64, 7.46], [-0.89, 5.1, 8.62], [-0.89, 1.44, 8.73], [-2.66, 3.07, 9.33], [4.43, 6.02, 10.24], [-0.89, 4.36, 10.7], [-0.89, 2.08, 10.94], [-2.66, 3.79, 11.89], [4.43, 7.42, 12.17], [-0.89, 5.73, 12.6], [-0.89, 2.78, 13.6], [-2.66, 4.47, 14.03], [4.43, 6.73, 14.3], [-0.89, 5.04, 15.28], [-0.89, 1.41, 15.55], [-2.66, 3.1, 15.98], [4.43, 6.04, 16.98], [-0.89, 4.35, 17.41], [-0.89, 2.1, 17.68], [-2.66, 3.79, 18.66], [4.43, 7.42, 18.93], [-0.89, 5.73, 19.36], [-0.89, 2.78, 20.36], [-2.66, 4.47, 20.79], [4.43, 6.73, 21.06], [-0.89, 5.01, 22.02], [-0.88, 1.41, 22.31], [-2.63, 3.05, 22.77], [4.53, 6.06, 23.74], [-0.91, 4.34, 24.2], [-0.88, 2.06, 24.54], [-2.75, 3.79, 25.45], [4.34, 7.47, 25.59], [-0.9, 5.91, 25.77], [-1.87, 7.05, 57.05], [2.75, 9.02, 56.21], [-0.83, 9.02, 55.56], [3.52, 7.06, 54.2], [1.05, 7.06, 53.06], [-2.57, 3.13, 52.4], [2.03, 9.01, 51.26], [-0.61, 9.06, 49.79], [2.9, 7.06, 49.28], [0.48, 7.09, 48.25], [-2.81, 3.1, 46.94], [1.86, 9.01, 45.92], [-1.7, 8.97, 45.42], [2.74, 7.07, 43.93], [0.25, 7.07, 42.8], [-3.35, 3.11, 42.16], [1.24, 9.01, 41.02], [-1.39, 9.06, 39.55], [2.12, 7.06, 39.04], [-0.3, 7.09, 38.01], [-3.59, 3.1, 36.7], [1.07, 9.01, 35.68], [4.6, 7.01, 35.18], [1.95, 7.07, 33.69], [-0.52, 7.06, 32.54], [2.95, 9.0, 31.96], [0.41, 9.12, 30.78], [-2.25, 9.11, 29.78], [1.24, 7.12, 28.75], [-1.3, 7.24, 28.22], [-1.87, 3.13, 57.05], [2.75, 5.1, 56.21], [-0.83, 5.09, 55.56], [3.52, 3.13, 54.2], [1.05, 3.13, 53.06], [4.52, 5.1, 52.4], [2.03, 5.09, 51.26], [-0.61, 5.14, 49.79], [2.9, 3.14, 49.28], [0.48, 3.17, 48.25], [4.28, 5.06, 46.94], [1.86, 5.08, 45.92], [-1.7, 5.05, 45.42], [2.74, 3.15, 43.93], [0.25, 3.15, 42.8], [3.74, 5.07, 42.16], [1.24, 5.09, 41.02], [-1.39, 5.14, 39.55], [2.12, 3.14, 39.04], [-0.3, 3.17, 38.01], [3.5, 5.06, 36.7], [1.07, 5.08, 35.68], [-2.49, 8.97, 35.18], [1.95, 3.15, 33.69], [-0.5, 3.13, 32.52], [2.95, 5.14, 31.96], [0.46, 5.11, 30.89], [-2.19, 5.01, 29.4], [1.5, 3.12, 28.69], [-0.94, 3.29, 27.76], [5.21, 5.09, 57.05], [-4.34, 7.06, 56.21], [-0.83, 1.17, 55.56], [-3.56, 5.09, 54.2], [-6.04, 5.09, 53.06], [-2.57, 7.06, 52.4], [-5.06, 7.05, 51.26], [-0.61, 1.22, 49.79], [-4.18, 5.1, 49.28], [0.48, 11.02, 48.25], [-2.81, 7.02, 46.94], [-5.23, 7.04, 45.92], [5.38, 7.01, 45.42], [-4.35, 5.11, 43.93], [0.25, 11.0, 42.8], [-3.35, 7.04, 42.16], [1.24, 1.17, 41.02], [-1.39, 1.22, 39.55], [-4.97, 5.1, 39.04], [-0.3, 11.02, 38.01], [-3.59, 7.02, 36.7], [1.07, 1.16, 35.68], [-2.49, 5.05, 35.18], [-5.13, 5.11, 33.69], [-0.51, 11.02, 32.53], [-4.14, 6.99, 31.88], [0.6, 1.17, 30.62], [4.9, 7.08, 28.93], [-5.7, 5.12, 28.72], [6.08, 5.1, 27.58]], "largest_force_eV_per_A": 0.055}, "run_times": ["structure search with the learned potential PET-MAD and D3 (234 atoms): 369 s on 16 vCPUs (AMD EPYC).", "r²SCAN+rVV10 potentials and edges of a bulk crystal in our DFT code, 2 runs (10 to 12 atoms): 4 to 6 s each on 16 vCPUs (AMD EPYC).", "HSE06 band edges of a bulk crystal in our DFT code, 2 runs (10 to 12 atoms): 5 to 19 s each on 16 vCPUs (AMD EPYC).", "r²SCAN+rVV10 relaxation of a slab in our DFT code, 3 runs (90 to 234 atoms): 104 to 1,631 s each on 16 vCPUs (Intel Xeon).", "r²SCAN+rVV10 single point of a slab in our DFT code (234 atoms): 494 s on 60 vCPUs (Intel Xeon).", "r²SCAN+rVV10 single point of a slab in our DFT code, 2 runs (90 to 144 atoms): 121 to 279 s each on 16 vCPUs (Intel Xeon)."]}